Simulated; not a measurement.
{"capacitor": "A film of tetragonal (P4₂/nmc) Hf₀.₅Zr₀.₅O₂ (100), 8 cation planes thick, at the polar bulk's lattice, between RuAl(110) electrodes", "model": "It's a periodic stack at 0 K, which starts as one domain with abrupt, coherent interfaces, though the search may move their outermost anions. One slab of the electrode joins the film's top to the next image's bottom, which shorts the capacitor. The cell's area is 79.2 Å², each plane has 6 of the film's cations, and the electrodes are strained onto it. The alloy is one ordered arrangement, with the same composition in every layer, so its gap can differ from a random alloy's. Below, the bulk is a crystal that is held at the film's lattice in the plane, and relaxed across it. Unless a change is named, the film starts stoichiometric, with each face ending in half of a plane of O, one for each outermost cation. The face's indices are those of the fluorite's cube, and the fourfold axis lies in the plane, along the polar bulk's long axis. Polarisation is counted from the cubic fluorite's, with every O kept between its two planes of cations.", "method": "Plane-wave PAW DFT in VASP 6.6.1 at 520 eV, with 2 irreducible k-points, Gaussian smearing of 0.15 eV and no spin. For each face the learned potential PET-MAD proposed structures, from a basin-hopping search of the registry and the outermost atoms' places, at one orientation of the electrode. Where it found several low ones, they were ranked by three DFT steps each, in a film of 6 cation planes whose middle was held as in the bulk. The whole stack's atoms and its third cell vector were then relaxed in r²SCAN+rVV10, with PET-MAD proposing the steps. Every other method is a single point on that structure. A barrier is the distance from the Fermi level to the film's band edge, extrapolated to its outermost cations along the straight line of the electrostatic potential at its middle's atoms, whose slope is the field. In a polar (001) fluorite that line is fitted with a tail from each face, which falls to 31% a plane, so its field is the one that the middle would have without the faces' distortions. r²SCAN+rVV10's edges are those of a crystal that repeats the film's middle, on a Γ-centred mesh and without spin–orbit coupling. Each other method's edges are those, moved by its difference from r²SCAN+rVV10 in the bulk. r²SCAN+rVV10, PBEsol, LDA and RPBE, whose gaps are too small, are each self-consistent in the whole stack, as is TASK, whose gap is wider. The values with HSE06's edges keep r²SCAN+rVV10's potential and Fermi level in the stack. The polarisation is the Berry phase of the crystal that repeats the middle, and the displacement field adds the electrons' response to the film's field, by PBEsol's optical permittivity. A layer's offset is null where it lacks a fifth or more of the bulk's anions. A contact is a pair within 1.2 times the sum of its covalent radii, and isn't a bond where anions lie between two metals.", "known_errors": "These ideal interfaces miss our marks against measured ones, which are rough, oxidised and full of defects. Our 52 barriers with HSE06's edges are a mean of 0.6 eV (28%) off, counting three that we couldn't calculate as wholly wrong, and their changes between electrodes 0.47 eV (94%), with 71% of signs right. In GaN the Fermi level always came out too near the valence band, by up to 1.2 eV. In our own tests, HSE06 in the whole stack differed from its edges alone by a mean of 0.15 eV, and by up to 0.7 (25%). An electrode twice as thick moved two stacks' barriers by up to 0.07 eV (3%), and Quantum ESPRESSO matched VASP's PBEsol barriers to a mean of 0.01 eV (under 1%). These energies have no measured values to be checked against. Faces of nearly the same energy can have very different barriers, and the search can miss a lower one. Between HfO₂, Hf₀.₅Zr₀.₅O₂ and ZrO₂ on one electrode, beyond the usual shift between those films, 30% of the barriers differed by over 0.25 eV (14% of their mean), and the worst by 2.5 eV, which can reverse the change on switching. So such a difference may come from the face that was found, and not from the film or electrode.", "numerical_checks": "The relaxation took 6 DFT points, and left a largest force of 0.023 eV/Å. A single point with spin ended with moments of up to 0.57 µB, on Ru, and an energy 0.023 eV a cell lower. A finer k-mesh moves PBEsol's barriers by up to 0.018 eV (0.4% of its gap), and the voltage across the film from -0.011 to -0.002 V. Spin moves r²SCAN+rVV10's barriers by up to 0.007 eV (0.1% of its gap), and the voltage across the film from -0.016 to -0.012 V.", "the_film's_bulk": {"lattice": "held at the film's in the plane", "atoms_in_its_cell": 12, "that_cell's_r²SCAN+rVV10_edges_A": [5.245, 5.035, 5.057], "angles_deg": [90.0, 90.0, 90.0], "gaps_eV": {"r²SCAN+rVV10": 4.86, "PBEsol": 4.27, "LDA": 4.22, "RPBE": 4.38, "TASK": 5.58, "HSE06": 6.0}, "the_polar_phase's_r²SCAN+rVV10_polarisation_across_the_film_uC_per_cm2": 54.7, "its_PBEsol_optical_permittivity": 5.22}, "the_electrodes": {"crystal": "CsCl-type RuAl", "face": "RuAl(110)", "r²SCAN+rVV10_bulk_a_b_c_A": [2.981, 2.981, 2.981], "principal_strains_to_fit_the_film_percent": [3.4, 1.6], "atomic_planes": 5, "atoms_in_its_first_plane": {"Al": 6, "Ru": 6}}, "against_the_polar_film": {"about": "Both capacitors have the same atoms and the polar bulk's lattice in the plane, and each has its own lowest interfaces.", "this_film": "It stays tetragonal.", "the_polar_film": "It stays polar, with 100% of the bulk's polarisation across its middle.", "energy_over_the_polar_capacitor_meV_per_formula_unit": {"r²SCAN+rVV10": 58.0, "PBEsol": 56.0, "LDA": 49.0, "RPBE": 66.0, "the_methods_agree_in_sign": "yes", "PBEsol_on_a_finer_k-mesh": 54.0, "r²SCAN+rVV10_with_spin": 58.0}, "the_same_for_the_bulk_crystals_in_that_plane_meV_per_formula_unit": {"r²SCAN+rVV10": 63.0, "PBEsol": 60.0, "LDA": 57.0, "RPBE": 64.0}, "what_the_two_interfaces_and_the_field_add_to_that_difference_J_per_m2": {"r²SCAN+rVV10": -0.05, "PBEsol": -0.04, "LDA": -0.08, "RPBE": 0.02}}, "the_film": {"outcome": "It stays tetragonal.", "between_the_outermost_cation_planes_A": 17.58, "barriers_at_the_bottom_and_top_eV": {"HSE06's edges on r²SCAN+rVV10's line-up": {"for_electrons": [1.75, 1.73], "for_holes": [4.25, 4.26]}, "r²SCAN+rVV10": {"for_electrons": [1.31, 1.29], "for_holes": [3.55, 3.56]}, "PBEsol": {"for_electrons": [1.07, 1.06], "for_holes": [3.19, 3.2]}, "LDA": {"for_electrons": [1.01, 1.0], "for_holes": [3.2, 3.22]}, "RPBE": {"for_electrons": [1.12, 1.12], "for_holes": [3.25, 3.26]}, "TASK": {"for_electrons": [1.59, 1.57], "for_holes": [3.98, 4.0]}, "PBEsol_on_a_finer_k-mesh": {"for_electrons": [1.08, 1.08], "for_holes": [3.18, 3.18]}, "r²SCAN+rVV10_with_spin": {"for_electrons": [1.3, 1.29], "for_holes": [3.56, 3.57]}}, "upward_field_in_the_film_MV_per_cm": {"r²SCAN+rVV10": -0.1, "PBEsol": -0.1, "LDA": -0.1, "RPBE": -0.1, "TASK": -0.1}, "r²SCAN+rVV10_in_the_middle": {"upward_polarisation_of_its_structure_at_no_field_uC_per_cm2": -0.7, "upward_displacement_field_uC_per_cm2": -0.8, "strain_across_the_film_percent": 0.1}, "r²SCAN+rVV10_cation_planes_from_the_bottom": {"height_A": [0.0, 2.44, 4.99, 7.51, 10.04, 12.57, 15.11, 17.58], "cations'_offset_above_their_layer's_anions_A": [null, -0.02, -0.01, 0.0, 0.0, 0.0, 0.0, null], "that_offset_in_the_bulk_A": [0.0, 0.0, 0.0, 0.0, 0.0, 0.0, 0.0, 0.0], "states_at_the_Fermi_level_per_eV_and_cation": [0.1, 0.0055, 0.00039, 3.7e-05, 3.3e-05, 0.00032, 0.0048, 0.071], "cations'_mean_Bader_charge_e": [2.4, 2.66, 2.68, 2.67, 2.67, 2.67, 2.66, 2.42]}, "r²SCAN+rVV10_interfaces": {"bottom": {"outermost_cations_to_the_electrode's_first_plane_A": 2.56, "that_plane's_buckling_A": 0.53, "outermost_non-metals'_heights_beyond_those_cations_A": {"O": [0.93, 1.01, 1.02, 1.04, 1.05, 1.47]}, "contacts_from_the_film_to_the_electrode": [{"pair": "O–Al", "per_nm2": 7.6, "shortest_and_mean_A": [1.8, 1.84]}, {"pair": "O–Ru", "per_nm2": 8.8, "shortest_and_mean_A": [2.11, 2.25]}, {"pair": "Hf–Ru", "per_nm2": 6.3, "shortest_and_mean_A": [2.72, 3.16]}, {"pair": "Zr–Ru", "per_nm2": 7.6, "shortest_and_mean_A": [2.73, 3.15]}, {"pair": "Zr–Al", "per_nm2": 5.0, "shortest_and_mean_A": [2.87, 3.02]}, {"pair": "Hf–Al", "per_nm2": 6.3, "shortest_and_mean_A": [2.97, 3.2]}], "Bader_charge_of_the_electrode's_nearer_half_e_per_nm2": 2.61, "outermost_non-metals'_mean_Bader_charges_e": {"O": -1.41}, "search": "PET-MAD relaxed 192 structures, and DFT tried 4. In J/m² over the chosen one they had 0.06, 0.01, 0.04, 0.00 in r²SCAN+rVV10, roughly, and -0.03, -0.02, -0.01, 0.00 on PET-MAD."}, "top": {"outermost_cations_to_the_electrode's_first_plane_A": 2.54, "that_plane's_buckling_A": 0.59, "outermost_non-metals'_heights_beyond_those_cations_A": {"O": [0.99, 1.02, 1.03, 1.12, 1.14, 1.25]}, "contacts_from_the_film_to_the_electrode": [{"pair": "O–Al", "per_nm2": 8.8, "shortest_and_mean_A": [1.81, 1.91]}, {"pair": "O–Ru", "per_nm2": 8.8, "shortest_and_mean_A": [2.19, 2.24]}, {"pair": "Zr–Ru", "per_nm2": 6.3, "shortest_and_mean_A": [2.71, 3.01]}, {"pair": "Hf–Ru", "per_nm2": 8.8, "shortest_and_mean_A": [2.86, 3.31]}, {"pair": "Zr–Al", "per_nm2": 6.3, "shortest_and_mean_A": [2.94, 3.09]}, {"pair": "Hf–Al", "per_nm2": 6.3, "shortest_and_mean_A": [3.02, 3.23]}], "Bader_charge_of_the_electrode's_nearer_half_e_per_nm2": 2.75, "outermost_non-metals'_mean_Bader_charges_e": {"O": -1.42}, "search": "PET-MAD relaxed 192 structures, and DFT tried 4. In J/m² over the chosen one they had 0.00, 0.02, 0.15, 0.01 in r²SCAN+rVV10, roughly, and 0.00, 0.04, 0.04, 0.05 on PET-MAD."}}, "r²SCAN+rVV10_structure": {"formula": "O96Hf24Zr24Al30Ru30", "cell_A": [[5.245, 0.0, 0.0], [0.005, 15.105, 0.0], [2.167, -7.301, 30.928]], "only_these_atoms_are_printed": "those from 0.7 Å inside the outermost cations' planes to 3.7 Å outside", "atoms_x_y_z_A": "Al 5.01 10.99 -2.80; Ru 0.47 0.83 -2.76; Al 1.66 13.22 -2.70; Ru 2.52 3.16 -2.65; Al 3.59 8.36 -2.65; Al 1.45 5.93 -2.58; Ru 0.93 8.38 -2.56; Ru 2.52 10.74 -2.51; Al 5.02 3.44 -2.47; Al 3.11 0.58 -2.40; Ru 4.22 13.42 -2.35; Ru 4.12 5.79 -2.28; O 0.75 10.30 -1.47; O 0.81 13.22 -1.05; O 0.88 3.31 -1.04; O 1.87 0.66 -1.02; O 3.45 9.30 -1.01; O 2.21 5.65 -0.93; Hf 0.16 14.99 -0.08; Zr 2.65 7.52 -0.07; Zr 2.63 12.67 -0.05; Hf 0.21 5.05 -0.02; Zr 2.54 2.51 0.00; Hf 5.05 9.96 0.24; Hf 0.00 7.56 17.51; Hf 5.08 2.57 17.54; Hf 5.20 12.57 17.57; Zr 2.71 5.16 17.59; Zr 2.49 0.19 17.63; Zr 2.55 10.02 17.63; O 4.63 5.93 18.57; O 4.33 0.86 18.59; O 3.53 3.49 18.60; O 1.01 8.91 18.69; O 1.54 1.77 18.72; O 1.36 11.60 18.83; Ru 1.24 5.71 19.79; Ru 2.79 8.56 19.92; Al 2.25 3.40 19.94; Al 0.33 0.75 19.96; Ru 1.10 13.50 20.08; Ru 4.69 11.34 20.10; Al 3.72 6.22 20.14; Al 0.05 8.87 20.23; Ru 2.91 0.94 20.25; Al 3.70 13.60 20.27; Al 2.21 11.07 20.36; Ru 4.91 3.42 20.38"}}, "run_times": ["r²SCAN+rVV10 relaxation of the film's bulk crystal in VASP, 2 runs (12 atoms): 623 to 974 s each on 32 vCPUs (AMD EPYC).", "r²SCAN+rVV10, PBEsol, LDA, RPBE, TASK band edges of the film's bulk crystal in VASP, 2 runs (12 atoms): 110 to 172 s each on 32 vCPUs (AMD EPYC).", "HSE06 band edges of the film's bulk crystal in VASP, 2 runs (12 atoms): 2,856 to 3,103 s each on 32 vCPUs (AMD EPYC).", "r²SCAN+rVV10 Berry phases and PBEsol optical permittivity of the film's bulk crystal in VASP (12 atoms): 1,084 s on 32 vCPUs (AMD EPYC).", "r²SCAN+rVV10 relaxation of an electrode's bulk crystal in VASP (2 atoms): 301 s on 16 vCPUs (AMD EPYC).", "search for an interface's structure with the learned potential PET-MAD, 4 runs (132 atoms): 627 to 963 s each on 32 vCPUs (AMD EPYC).", "first relaxation of a capacitor with the learned potential PET-MAD, 16 runs (168 to 204 atoms): 17 to 46 s each on 8 vCPUs (AMD EPYC, Intel Xeon).", "r²SCAN+rVV10 relaxation of a capacitor in VASP, with steps from PET-MAD, 16 runs (168 to 204 atoms): 1,674 to 7,011 s each on 32 vCPUs (AMD EPYC, Intel Xeon).", "r²SCAN+rVV10 single point of a capacitor in VASP, with Bader charges by critic2, 2 runs (204 atoms): 1,271 to 1,305 s each on 32 vCPUs (Intel Xeon).", "PBEsol, LDA, RPBE single points of a capacitor in VASP, 2 runs (204 atoms): 1,977 to 2,063 s each on 32 vCPUs (AMD EPYC).", "PBEsol single point of a capacitor in VASP, 2 runs (204 atoms): 1,155 to 1,185 s each on 32 vCPUs (Intel Xeon).", "r²SCAN+rVV10 single point of a capacitor with spin in VASP, 2 runs (204 atoms): 3,041 to 3,271 s each on 32 vCPUs (AMD EPYC, Intel Xeon).", "TASK single point of a capacitor in VASP, 2 runs (204 atoms): 1,509 to 1,861 s each on 32 vCPUs (AMD EPYC).", "r²SCAN+rVV10 band edges and Berry phase of a crystal that repeats the film's middle in VASP, 2 runs (12 atoms): 89 to 102 s each on 32 vCPUs (AMD EPYC)."]}